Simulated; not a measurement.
{"material": "P-3m1 MgI₂(0001) on R-3 ZnGeO₃(0001)", "family": "junctions of semiconductors and insulators", "design": {"substrate": "ZnGeO3", "film": "MgI2", "fit": 1}, "method": "One abrupt interface between two stoichiometric slabs in vacuum, at 0 K, with the film strained to the substrate. Indices are on the axes of each space group's standard setting. Each crystal was relaxed beforehand in r²SCAN+rVV10 in VASP. The learned potential PET-MAD ranked its faces and endings, and with D3 chose the arrangement, and but for magnetic metals and some other magnets set the film's thinning and inner displacements and each slab's far face, which DFT holds as they are. r²SCAN+rVV10 in our DFT code (PAW, 480 eV, dipole correction) relaxed up to 6 Å on each side of the interface, and the same atoms of each slab alone, for up to three pairs of endings. The values are those of the pair with the highest work of separation less the cost of its two cuts, which is the potential's less what the bare slabs gain in DFT. Band edges are those of the unstrained bulk crystals in HSE06, plus any spin–orbit shift from r²SCAN in VASP, lined up by the atoms' potentials in each slab's middle, and followed to the interface along any field there.", "check_against_measurements": {"summary": "The valence offsets were compared with published measurements on 103 pairs, whatever face was measured, and the conduction offsets on 40, many of them derived from measured gaps. They were 0.91 and 0.93 eV off (root mean square). Half of the valence offsets were within 0.38 eV, but 19 missed by over 1 eV, and the worst by 3.9 eV. Sorted afterwards, those with a face that is said to be made neutral by a partly filled plane, or with a warning of a field, did no better than predicting no change, and those with a gap of over 6 eV were about 1.2 eV off. The work and the dipole are unchecked. About a fifth of the library was added after this comparison: most of its magnets, ordered alloys and semimetals, every crystal of over 24 atoms, and those with Pr, Nd or a noble gas.", "properties": {"valence offset": {"bar": "missed, with a mean error in a change of 0.92 eV, against a bar of 0.35 and 1.76 for predicting no change", "least_change_taken_as_resolved": "0.95 eV"}, "conduction offset": {"bar": "missed, with a mean error in a change of 0.70 eV, against a bar of 0.35 and 1.42 for predicting no change", "least_change_taken_as_resolved": "0.95 eV"}}}, "known_limit": "Our DFT code often warns that a k-mesh, which is shifted off Γ, lacks the crystal's symmetry. For 107 bulk crystals with that warning, the HSE06 gaps were within 0.1 eV of VASP's. Its effect on the slabs is untested.", "warnings": ["Nothing tests how far the two crystals would react in time, or whether this interface could be grown. Other faces, endings or oxygen contents can give very different values."], "substrate": {"formula": "ZnGeO3", "space_group": "R-3", "lattice_lengths_A": [4.965, 4.965, 13.788], "face": "(0001)", "cells_in_the_ending": 1, "outer_planes_before_relaxing": "Zn, O₃ at 0.8 Å, Ge₂ at 1.8 Å, O₃ at 2.9 Å", "on_the_relaxed_bare_face": "each element's outermost atom lies at a depth of 0.0 Å for Zn, 0.3 Å for O and 1.2 Å for Ge", "hse06_gap_eV": 4.46, "r2scan_rvv10_gap_without_spin_orbit_coupling_eV": 3.2, "spin_orbit_coupling_included": true, "bare_ionisation_energy_eV": 7.71, "bare_electron_affinity_eV": 3.25}, "film": {"formula": "MgI2", "space_group": "P-3m1", "lattice_lengths_A": [4.155, 4.155, 6.869], "face": "(0001)", "cells_in_the_ending": 1, "outer_planes_before_relaxing": "I, Mg at 1.7 Å", "on_the_relaxed_bare_face": "each element's outermost atom lies at a depth of 0.0 Å for I and 1.6 Å for Mg", "note": "The lattice lengths are the unstrained crystal's, and the bare levels the strained film's.", "hse06_gap_eV": 4.14, "r2scan_rvv10_gap_without_spin_orbit_coupling_eV": 4.08, "spin_orbit_coupling_included": true, "bare_ionisation_energy_eV": 6.73, "bare_electron_affinity_eV": 2.59}, "fit": "4 cells of MgI₂(0001) on 3 of ZnGeO₃(0001), with [1-210] along [10-10], in 64.1 Å² and 156 atoms; the film is strained by +3.5% and +3.5% in the plane and −2.0% along its normal", "values": {"valence_offset_eV": 0.44, "conduction_offset_eV": 0.12, "work_of_separation_J_per_m2": 0.33, "shortest_distance_across_A": 3.07, "interface_dipole_eV": -0.54, "alignment": "between types I and II, as the two conduction edges are nearly level"}, "standard_errors": {}, "definitions": {"valence_offset_eV": "The film's valence edge less the substrate's.", "conduction_offset_eV": "The film's conduction edge less the substrate's.", "work_of_separation_J_per_m2": "The energy to part the interface into two relaxed slabs, with the film still strained.", "shortest_distance_across_A": "The shortest distance between an atom of the substrate and one of the film.", "interface_dipole_eV": "How far joining raises the film's levels against the substrate's, from where a common vacuum level puts them."}, "search": ["the learned potential PET-MAD, with D3's dispersion, relaxed 32 placings, and has a work of separation of 0.28 J/m² for this one", "ZnGeO₃ ends, before relaxing and in one cell of its face, in Zn, O₃ at 0.8 Å, Ge₂ at 1.8 Å, O₃ at 2.9 Å", "MgI₂ ends, before relaxing and in one cell of its face, in I, Mg at 1.7 Å"], "other_endings": [], "bonding": "shortest distance across 3.07 Å (I–Zn, the film's atom first); contacts within 1.17 times their covalent radii and 0.7 Å of both atoms' shortest: none", "structure": {"cell_A": [[0.0, 8.6, 0.0], [-7.448, -4.3, 0.0], [0.0, 0.0, 50.4]], "symbols": "Zn O O O Ge Ge O O O Zn Zn O O O Ge Ge O O O Zn Zn O O O Ge Ge O O O Zn Zn O O O Ge Ge O O O Zn Zn O O O Ge Ge O O O Zn Zn O O O Ge Ge O O O Zn Zn O O O Ge Ge O O O Zn Zn O O O Ge Ge O O O Zn Zn O O O Ge Ge O O O Zn Zn O O O Ge Ge O O O Zn Zn O O O Ge Ge O O O Zn Zn O O O Ge Ge O O O Zn I Mg I I Mg I I Mg I I Mg I I Mg I I Mg I I Mg I I Mg I I Mg I I Mg I I Mg I I Mg I", "substrate_atoms": 120, "positions_from_the_learned_potential_A": [[-2.48, 4.3, 7.14], [-3.39, 2.68, 7.42], [-0.95, 1.6, 7.41], [-3.11, 0.02, 7.41], [-4.97, 2.87, 8.37], [-2.48, 1.43, 8.53], [-4.1, 1.6, 9.52], [-6.5, 2.75, 9.52], [-4.3, 4.25, 9.52], [-2.48, 4.3, 10.34], [-4.97, 2.87, 11.24], [-0.86, 1.25, 12.03], [-3.46, 0.12, 12.03], [-3.13, 2.93, 12.03], [-2.48, 1.43, 12.93], [-2.48, 4.3, 13.23], [-1.62, 0.19, 14.14], [-3.99, 1.31, 14.14], [-1.83, 2.8, 14.14], [-4.97, 2.87, 14.92], [-2.48, 1.43, 15.84], [-5.82, 4.11, 16.62], [-3.46, 2.99, 16.62], [-5.62, 1.5, 16.62], [-4.97, 0.0, 17.53], [-4.97, 2.87, 17.83], [-6.59, 3.05, 18.74], [-3.99, 4.18, 18.74], [-4.32, 1.37, 18.74], [-2.48, 1.43, 19.52], [-2.48, 4.29, 20.42], [-3.35, 2.71, 21.25], [-0.95, 1.56, 21.24], [-3.14, 0.06, 21.22], [-4.97, 2.87, 22.24], [-2.48, 1.43, 22.39], [-4.07, 1.61, 23.35], [-6.51, 2.72, 23.36], [-4.33, 4.28, 23.35], [-4.96, -0.01, 23.72], [-4.96, -0.0, 7.14], [-5.87, -1.62, 7.42], [-3.43, 5.9, 7.41], [-5.59, 4.32, 7.41], [-0.0, 2.87, 8.37], [-4.97, 5.73, 8.53], [-6.58, -2.7, 9.52], [-1.53, 2.75, 9.52], [-6.78, -0.05, 9.52], [-4.96, -0.0, 10.34], [-7.45, -1.43, 11.24], [-3.34, 5.55, 12.03], [-5.94, 4.42, 12.03], [-5.62, -1.37, 12.03], [-4.97, 5.73, 12.93], [-4.97, -0.0, 13.23], [-4.11, 4.49, 14.14], [-6.47, -2.99, 14.14], [-4.32, -1.5, 14.14], [-0.0, 2.87, 14.92], [-4.97, 5.73, 15.84], [-0.86, 4.11, 16.62], [-5.94, -1.31, 16.62], [-0.65, 1.5, 16.62], [-7.45, 4.3, 17.53], [-0.0, 2.87, 17.83], [-1.62, 3.05, 18.74], [-6.47, -0.12, 18.74], [-6.8, -2.93, 18.74], [-4.96, 5.73, 19.52], [-4.97, -0.0, 20.43], [-5.84, -1.6, 21.23], [-3.44, 5.85, 21.21], [-5.63, 4.34, 21.24], [-7.44, -1.43, 22.24], [-4.97, 5.73, 22.37], [-6.54, -2.68, 23.35], [-1.53, 2.7, 23.37], [-6.82, -0.02, 23.36], [-0.01, 0.01, 23.72], [-7.45, 4.3, 7.14], [-0.91, 6.98, 7.42], [-5.92, 1.6, 7.41], [-0.62, 4.32, 7.41], [-2.48, 7.17, 8.37], [-0.0, 5.73, 8.53], [-1.62, 5.9, 9.52], [-4.01, -1.55, 9.52], [-1.82, -0.05, 9.52], [-7.45, 4.3, 10.34], [-2.48, -1.43, 11.24], [-5.82, 1.25, 12.03], [-0.97, 4.42, 12.03], [-0.65, 7.23, 12.03], [-7.45, 1.43, 12.93], [-0.0, 8.6, 13.23], [-6.59, 0.19, 14.14], [-1.51, 5.61, 14.14], [-6.8, 2.8, 14.14], [-2.48, 7.17, 14.92], [0.0, 5.73, 15.84], [-3.34, -0.19, 16.62], [-0.97, 7.29, 16.62], [-3.13, 5.8, 16.62], [-2.48, 4.3, 17.53], [-2.48, 7.17, 17.83], [-4.11, -1.25, 18.74], [-1.51, -0.12, 18.74], [-1.83, 5.67, 18.74], [-0.0, 5.74, 19.52], [-7.45, -4.29, 20.43], [-0.86, 7.0, 21.22], [-5.92, 1.56, 21.25], [-0.66, 4.34, 21.25], [-2.48, 7.17, 22.2], [-7.44, 1.44, 22.39], [-1.58, 5.92, 23.33], [-4.01, -1.59, 23.31], [-1.86, -0.03, 23.33], [-2.47, 4.3, 23.64], [-2.09, 7.38, 43.26], [-3.33, 5.23, 41.66], [-4.57, -1.22, 40.04], [-2.09, 7.39, 36.53], [-3.34, 5.24, 34.91], [-4.58, -1.21, 33.3], [-2.13, -1.22, 29.78], [-3.33, 5.19, 28.22], [-4.64, -1.15, 26.58], [-5.82, 0.93, 43.26], [-7.06, -1.22, 41.66], [-0.85, 5.23, 40.04], [-5.82, 0.94, 36.53], [-7.06, -1.21, 34.91], [-0.85, 5.24, 33.3], [-5.86, 0.95, 29.83], [-7.08, -1.19, 28.21], [-0.89, 5.2, 26.6], [-2.09, 3.08, 43.26], [-3.33, 0.93, 41.66], [-4.57, 3.08, 40.04], [-2.09, 3.09, 36.53], [-3.34, 0.94, 34.91], [-4.58, 3.09, 33.3], [-2.1, 3.04, 29.81], [-3.39, 0.95, 28.2], [-4.59, 3.08, 26.59], [-5.82, 5.23, 43.26], [-7.06, 3.08, 41.66], [-0.85, 0.93, 40.04], [-5.82, 5.24, 36.53], [-7.06, 3.09, 34.91], [-0.85, 0.94, 33.3], [-5.81, -3.34, 29.8], [-7.07, 3.09, 28.21], [-0.83, 0.9, 26.58]], "relaxed_positions_A": [[-2.48, 4.3, 7.14], [-3.39, 2.68, 7.42], [-0.95, 1.6, 7.41], [-3.11, 0.02, 7.41], [-4.97, 2.87, 8.37], [-2.48, 1.43, 8.53], [-4.1, 1.6, 9.52], [-6.5, 2.75, 9.52], [-4.3, 4.25, 9.52], [-2.48, 4.3, 10.34], [-4.97, 2.87, 11.24], [-0.86, 1.25, 12.03], [-3.46, 0.12, 12.03], [-3.13, 2.93, 12.03], [-2.48, 1.43, 12.93], [-2.48, 4.3, 13.23], [-1.62, 0.19, 14.14], [-3.99, 1.31, 14.14], [-1.83, 2.8, 14.14], [-4.97, 2.87, 14.92], [-2.48, 1.43, 15.84], [-5.82, 4.11, 16.62], [-3.46, 2.99, 16.62], [-5.62, 1.5, 16.62], [-4.97, 0.0, 17.53], [-4.97, 2.87, 17.83], [-6.59, 3.05, 18.74], [-3.99, 4.18, 18.74], [-4.32, 1.37, 18.74], [-2.48, 1.43, 19.51], [-2.48, 4.29, 20.43], [-3.36, 2.7, 21.25], [-0.95, 1.56, 21.25], [-3.14, 0.05, 21.22], [-4.97, 2.87, 22.25], [-2.49, 1.43, 22.39], [-4.06, 1.61, 23.36], [-6.51, 2.72, 23.37], [-4.33, 4.28, 23.35], [-4.96, -0.01, 23.72], [-4.96, -0.0, 7.14], [-5.87, -1.62, 7.42], [-3.43, 5.9, 7.41], [-5.59, 4.32, 7.41], [-0.0, 2.87, 8.37], [-4.97, 5.73, 8.53], [-6.58, -2.7, 9.52], [-1.53, 2.75, 9.52], [-6.78, -0.05, 9.52], [-4.96, -0.0, 10.34], [-7.45, -1.43, 11.24], [-3.34, 5.55, 12.03], [-5.94, 4.42, 12.03], [-5.62, -1.37, 12.03], [-4.97, 5.73, 12.93], [-4.97, 0.0, 13.23], [-4.11, 4.49, 14.14], [-6.47, -2.99, 14.14], [-4.32, -1.5, 14.14], [0.0, 2.87, 14.92], [-4.97, 5.73, 15.84], [-0.86, 4.11, 16.62], [-5.94, -1.31, 16.62], [-0.65, 1.5, 16.62], [-7.45, 4.3, 17.53], [0.0, 2.87, 17.83], [-1.62, 3.05, 18.74], [-6.47, -0.12, 18.74], [-6.8, -2.93, 18.74], [-4.96, 5.73, 19.5], [-4.97, 0.0, 20.43], [-5.84, -1.6, 21.23], [-3.44, 5.85, 21.21], [-5.63, 4.34, 21.24], [-7.45, -1.43, 22.24], [-4.96, 5.73, 22.37], [-6.53, -2.68, 23.35], [-1.53, 2.7, 23.37], [-6.82, -0.02, 23.36], [-0.01, 0.01, 23.71], [-7.45, 4.3, 7.14], [-0.91, 6.98, 7.42], [-5.92, 1.6, 7.41], [-0.62, 4.32, 7.41], [-2.48, 7.17, 8.37], [-0.0, 5.73, 8.53], [-1.62, 5.9, 9.52], [-4.01, -1.55, 9.52], [-1.82, -0.05, 9.52], [-7.45, 4.3, 10.34], [-2.48, -1.43, 11.24], [-5.82, 1.25, 12.03], [-0.97, 4.42, 12.03], [-0.65, 7.23, 12.03], [-7.45, 1.43, 12.93], [0.0, 8.6, 13.23], [-6.59, 0.19, 14.14], [-1.51, 5.61, 14.14], [-6.8, 2.8, 14.14], [-2.48, 7.17, 14.92], [0.0, 5.73, 15.84], [-3.34, -0.19, 16.62], [-0.97, 7.29, 16.62], [-3.13, 5.8, 16.62], [-2.48, 4.3, 17.53], [-2.48, 7.17, 17.83], [-4.11, -1.25, 18.74], [-1.51, -0.12, 18.74], [-1.83, 5.67, 18.74], [-0.0, 5.74, 19.51], [-7.45, -4.29, 20.43], [-0.86, 7.0, 21.22], [-5.91, 1.56, 21.25], [-0.66, 4.34, 21.25], [-2.48, 7.17, 22.2], [-7.45, 1.44, 22.39], [-1.58, 5.92, 23.33], [-4.01, -1.59, 23.31], [-1.86, -0.03, 23.33], [-2.47, 4.3, 23.64], [-2.1, 7.38, 43.25], [-3.34, 5.23, 41.65], [-4.59, -1.22, 40.03], [-2.11, 7.39, 36.52], [-3.35, 5.24, 34.9], [-4.59, -1.21, 33.29], [-2.13, -1.22, 29.77], [-3.33, 5.18, 28.19], [-4.63, -1.15, 26.55], [-5.83, 0.93, 43.25], [-7.07, -1.22, 41.65], [-0.86, 5.23, 40.03], [-5.83, 0.94, 36.52], [-7.07, -1.21, 34.9], [-0.86, 5.24, 33.29], [-5.86, 0.95, 29.81], [-7.08, -1.19, 28.15], [-0.89, 5.21, 26.56], [-2.1, 3.08, 43.25], [-3.34, 0.93, 41.65], [-4.59, 3.08, 40.03], [-2.11, 3.09, 36.52], [-3.35, 0.94, 34.9], [-4.59, 3.09, 33.29], [-2.1, 3.04, 29.8], [-3.39, 0.95, 28.17], [-4.59, 3.09, 26.56], [-5.83, 5.23, 43.25], [-7.07, 3.08, 41.65], [-0.86, 0.93, 40.03], [-5.83, 5.24, 36.52], [-7.07, 3.09, 34.9], [-0.86, 0.94, 33.29], [-5.82, -3.34, 29.78], [-7.06, 3.09, 28.18], [-0.83, 0.91, 26.55]], "largest_force_eV_per_A": 0.053}, "run_times": ["structure search with the learned potential PET-MAD and D3 (156 atoms): 495 s on 16 vCPUs (AMD EPYC).", "r²SCAN+rVV10 potentials and edges of a bulk crystal in our DFT code, 2 runs (3 to 10 atoms): 5 s each on 16 vCPUs (AMD EPYC).", "HSE06 band edges of a bulk crystal in our DFT code, 2 runs (3 to 10 atoms): 6 to 26 s each on 16 vCPUs (AMD EPYC, Intel Xeon).", "r²SCAN+rVV10 relaxation of a slab in our DFT code, 3 runs (36 to 156 atoms): 15 to 161 s each on 16 vCPUs (AMD EPYC).", "r²SCAN+rVV10 single point of a slab in our DFT code, 3 runs (36 to 156 atoms): 18 to 588 s each on 16 vCPUs (AMD EPYC, Intel Xeon)."]}